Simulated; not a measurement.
{"formula": "Ca3Ga2Sb4", "space_group": "C2/c", "property": "band gap", "method": {"name": "HSE06, without phonons or spin–orbit coupling, but for the values that name the coupling", "program": "dft", "known_error": "In our tests on 27 semiconductors to which it gave under 1 eV, HSE06 missed the measured gap by 0.2 eV on average."}, "notes": ["HSE06's band edges were sought on its k-mesh, at points where the ground state's bands lie at or near their edges, and where its own levels pointed to a narrower gap. So a place that symmetry doesn't fix is usually taken from those bands, and is only rough.", "The change that spin–orbit coupling makes to the gap is from HSE06 made self-consistent with it.", "In our tests on 16 gaps under 4 eV, HSE06 with the coupling was 0.2 eV narrower than measured on average, and it can be 1 eV narrower in an ionic crystal.", "Coordinates of k are in the reciprocal axes of the conventional cell."], "caution": "Some of these results are doubtful; see the notes after them.", "structure": {"cell": {"a": 13.793, "b": 10.896, "c": 7.017, "beta": 92.96}, "sites": [["Ca", "4e", 0, 0.1046, 0.25], ["Ca", "8f", 0.1231, 0.3779, 0.9978], ["Ga", "8f", 0.2039, 0.1184, 0.5896], ["Sb", "8f", 0.1107, 0.3295, 0.4874], ["Sb", "8f", 0.1492, 0.0939, 0.9403]], "relaxed_in": "r²SCAN+rVV10", "starting_structure": "a guess, made by putting other elements into another crystal's structure, and relaxing or resizing it with learned potentials"}, "values": {"band_gap_eV": 0.29, "gap_type": "indirect", "valence_top_at": "Γ", "conduction_bottom_at": "near k = (0.3, 0, 0)", "least_direct_gap_eV": 0.38, "least_direct_gap_at": "Γ", "band_gap_with_spin_orbit_eV": 0.19, "least_direct_gap_with_spin_orbit_eV": 0.29}, "ground_state": {"method": "r²SCAN+rVV10", "program": "dft", "energy_above_hull_meV_per_atom": 50, "band_gap_eV": 0.09, "band_gap_with_spin_orbit_eV": 0.0, "magnetic_order": "none"}, "notes_on_the_results": {"notes": ["At their nearest, the two edges' k-points lie 0.14 Å⁻¹ apart.", "In so narrow a gap the coupling may have inverted the bands, which this calculation doesn't check."]}, "run_times": {"this_property": ["HSE06 single point with band energies, 3 runs (18 atoms, 36 k-points): from 41 s (bands at 5 k-points) to 48 s (bands at 6 k-points) on 32 vCPUs (Intel Xeon), summing to 2.3 min.", "HSE06 single point with band energies, 7 runs (18 atoms): from 33 s (8 k-points, bands at 4 k-points) to 1.8 min (18 k-points, bands at 6 k-points) on 16 vCPUs (Intel Xeon), summing to 7.0 min.", "HSE06+SOC single point with band energies, 3 runs (18 atoms, 18 k-points): from 6.7 min (bands at 1 k-point) to 12 min (bands at 5 k-points) on 16 vCPUs (Intel Xeon), summing to 26 min.", "Together these used 10 vCPU-hours."]}}